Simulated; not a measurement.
{"formula": "Fr2Mg2Te3", "space_group": "C2/m", "property": "Bader charges", "method": {"name": "r²SCAN+rVV10, with Bader's analysis of the density", "program": "our DFT code", "known_error": "In our tests on over 100 crystals, our DFT code's and VASP's mean charges of an element differed by 0.01 e in the median, and by about 0.3 e at most, in perchlorates, where our DFT code's match a calculation with all the electrons."}, "notes": ["Sites are numbered by element in the order of the structure's list, and are given only where an element's atoms differ by 0.05 e or more.", "A Bader charge is not an oxidation state: in a salt it's usually smaller, and in an alloy it also counts how the atoms share the space.", "Our own script averages the atoms' charges, and gives any maximum of the density on a bond between two like atoms of a non-metal or metalloid to those atoms.", "The values leave out spin–orbit coupling.", "The remaining notes are on the crystal's structure and ground state.", "Nearly all the compounds of Fr from which the hull is built are copies of like elements' compounds, so a missing competing phase is likelier than usual.", "The gap in r²SCAN+rVV10 is typically 20 to 30% too narrow, by our tests."], "structure": {"cell": {"a": 15.327, "b": 4.669, "c": 9.595, "beta": 123.26}, "sites": [["Fr", "4i", 0.4317, 0, 0.6471], ["Mg", "4i", 0.195, 0, 0.0653], ["Te", "2a", 0, 0, 0], ["Te", "4i", 0.1891, 0, 0.7627]], "relaxed_in": "r²SCAN+rVV10", "starting_structure": "a guess, made by putting other elements into another crystal's structure, with its cell estimated from like compounds, by learned potentials and a fit to DFT's volumes"}, "values": {"mean_charges_e": {"Fr": 0.77, "Mg": 1.61, "Te": -1.58}, "charges_of_unlike_sites_e": {"Te1": -1.55, "Te2": -1.6}, "mean_basin_volumes_Å3": {"Fr": 46.2, "Mg": 7.5, "Te": 58.9}}, "ground_state": {"method": "r²SCAN+rVV10", "program": "our DFT code", "energy_above_hull_meV_per_atom": 39, "magnetic_order": "none"}, "run_times": {"this_property": ["Our DFT code, r²SCAN+rVV10 single point with Bader charges (7 atoms, 135 k-points): 52 s on 4 vCPUs (Intel Xeon)."]}}